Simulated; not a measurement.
{"material": "P-42₁c Pd₄S(001) on Pnna GeAsSe(001)", "family": "metals on semiconductors and insulators", "design": {"substrate": "GeAsSe", "film": "Pd4S", "fit": 1}, "method": "One abrupt interface between two stoichiometric slabs in vacuum, at 0 K, with the film strained to the substrate. Indices are on the axes of each space group's standard setting. Each crystal was relaxed beforehand in r²SCAN+rVV10 in VASP. The learned potential PET-MAD ranked its faces and endings, and with D3 chose the arrangement, and but for magnetic metals and some other magnets set the film's thinning and inner displacements and each slab's far face, which DFT holds as they are. r²SCAN+rVV10 in our DFT code (PAW, 480 eV, dipole correction) relaxed up to 6 Å on each side of the interface, and the same atoms of each slab alone, for up to three pairs of endings. The values are those of the pair with the highest work of separation less the cost of its two cuts, which is the potential's less what the bare slabs gain in DFT. Band edges are those of the unstrained bulk crystals in HSE06, plus any spin–orbit shift from r²SCAN in VASP, lined up by the atoms' potentials in each slab's middle, and followed to the interface along any field there.", "check_against_measurements": {"summary": "The barriers were compared with published measurements on 249 pairs, whatever face was measured and with a pair's two barriers related by its measured gap, and were 0.45 eV off for electrons and 0.53 for holes (root mean square), with the largest misses on wide gaps. Their differences between two substrates under one metal beat predicting none, though for electrons only narrowly without the gaps of over 5 eV, but those between two metals on one substrate didn't: they were 0.44 eV off against 0.38, though 70% of those measured at 0.2 eV or more had the right sign. The works were compared with those of 62 pairs, mostly from liquid drops on ceramics or glass and then raised by 28% (the median by which the solid metals' calculated surface energies exceed their liquids' measured surface tensions), and were 0.76 J/m² too high on average, most of all on nitrides, SiC and diamond, and their differences were worse than predicting none (1.04 against 0.54 J/m²). The dipole is unchecked. Where two metals' barriers were calculated to differ by 0.65 eV or more, the measured difference was typically a third of that, so a ranking of metals is the calculation's, and may not hold in real contacts. The 25 electron barriers that were calculated at 0.6 eV or less, with 1.5 eV or more for holes, were 0.5 eV too low on average. About a fifth of the library was added after this comparison: most of its magnets, ordered alloys and semimetals, every crystal of over 24 atoms, and those with Pr, Nd or a noble gas. Eleven electron barriers with those metals, seven of them Cr's, were then 0.77 eV off, or 0.43 without Cr on BN, which was 2.2 eV too low. Three more were stopped unfinished.", "properties": {"electron barrier": {"bar": "missed, with an error in a change of substrate of 0.63 eV, against a bar of 0.40 and 1.31 for predicting no change", "least_change_taken_as_resolved": "0.65 eV"}, "hole barrier": {"bar": "missed, with an error in a change of substrate of 0.80 eV, against a bar of 0.40 and 1.71 for predicting no change", "least_change_taken_as_resolved": "0.8 eV"}}, "failed": {"a barrier's change between two metals on one substrate": "an error of 0.44 eV, against a bar of 0.40 and 0.38 for predicting no change", "work of separation": "an error in a change of 1.04 J/m², against a bar of 0.45 and 0.54 for predicting no change"}}, "known_limit": "Against measurements of liquid metals on crystals with a gap, this method's works of separation did worse than predicting no change. They are those of ideal, clean faces, and can be many times the measured ones, above all on diamond, SiC and nitrides.", "warnings": ["Nothing tests how far the two crystals would react in time, or whether this interface could be grown. Other faces, endings or oxygen contents can give very different values."], "substrate": {"formula": "GeAsSe", "space_group": "Pnna", "lattice_lengths_A": [5.091, 10.189, 11.843], "face": "(001)", "cells_in_the_ending": 1, "outer_planes_before_relaxing": "As₂Se₂, Ge₃ at 1.6 Å, Ge at 1.8 Å", "on_the_relaxed_bare_face": "each element's outermost atom lies at a depth of 0.0 Å for Se, 0.3 Å for As and 1.5 Å for Ge", "hse06_gap_eV": 2.28, "r2scan_rvv10_gap_without_spin_orbit_coupling_eV": 1.83, "spin_orbit_coupling_included": true, "bare_ionisation_energy_eV": 6.04, "bare_electron_affinity_eV": 3.76}, "film": {"formula": "Pd4S", "space_group": "P-42_1c", "lattice_lengths_A": [5.136, 5.136, 5.599], "face": "(001)", "cells_in_the_ending": 1, "outer_planes_before_relaxing": "Pd₂, Pd₂ at 1.0 Å, S at 1.9 Å, Pd₂ at 2.8 Å", "on_the_relaxed_bare_face": "each element's outermost atom lies at a depth of 0.0 Å for Pd and 1.7 Å for S", "note": "The lattice lengths are the unstrained crystal's, and the bare levels the strained film's.", "bare_work_function_eV": 4.73}, "fit": "2 cells of Pd₄S(001) on 1 of GeAsSe(001), with [010] along [100], in 51.9 Å² and 98 atoms; the film is strained by −0.8% and −0.9% in the plane and +1.3% along its normal", "values": {"electron_barrier_eV": 0.93, "hole_barrier_eV": 1.35, "work_of_separation_J_per_m2": 1.69, "shortest_distance_across_A": 2.35, "interface_dipole_eV": 0.04}, "standard_errors": {}, "definitions": {"electron_barrier_eV": "The substrate's conduction edge less the Fermi level.", "hole_barrier_eV": "The Fermi level less the substrate's valence edge.", "work_of_separation_J_per_m2": "The energy to part the interface into two relaxed slabs, with the film still strained.", "shortest_distance_across_A": "The shortest distance between an atom of the substrate and one of the film.", "interface_dipole_eV": "How far joining raises the film's levels against the substrate's, from where a common vacuum level puts them."}, "search": ["the learned potential PET-MAD, with D3's dispersion, relaxed 48 placings of 3 pairs of endings, and has a work of separation of 1.67 J/m² for this one", "GeAsSe ends, before relaxing and in one cell of its face, in As₂Se₂, Ge₃ at 1.6 Å, Ge at 1.8 Å", "Pd₄S ends, before relaxing and in one cell of its face, in Pd₂, Pd₂ at 1.0 Å, S at 1.9 Å, Pd₂ at 2.8 Å"], "other_endings": ["in the same DFT with Pd₄S ending in Pd₂, S at 0.9 Å, Pd₂ at 1.8 Å, Pd₂ at 2.8 Å, which ranks 0.46 J/m² behind: electron barrier 0.89 eV, hole barrier 1.39 eV, dipole +0.37 eV and work of separation 1.29 J/m², with a bare work function of 5.02 eV for Pd₄S and Pd–As nearest across (its joined cell's furthest atom, of Pd, moved 0.58 Å)", "in the same DFT with Pd₄S ending in S, Pd₂ at 0.9 Å, Pd₂ at 1.9 Å, S at 2.8 Å, which ranks 1.15 J/m² behind: electron barrier 1.10 eV, hole barrier 1.17 eV, dipole +0.45 eV and work of separation 0.52 J/m², with a bare work function of 5.32 eV for Pd₄S and Pd–As nearest across (its joined cell's furthest atom, of Pd, moved 0.84 Å; less sure, for the start of a reaction or of mixing)"], "bonding": "shortest distance across 2.35 Å (Pd–As, the film's atom first); contacts within 1.17 times their covalent radii and 0.7 Å of both atoms' shortest: Pd–As 11.6 per nm² at 2.35–2.75 Å, Pd–Se 11.6 per nm² at 2.42–2.85 Å", "structure": {"cell_A": [[5.091, 0.0, 0.0], [0.0, 10.189, 0.0], [0.0, 0.0, 50.4]], "symbols": "Se Se As As Ge Ge Ge Ge As As Se Se Se Se As As Ge Ge Ge Ge As As Se Se Se Se As As Ge Ge Ge Ge As As Se Se Se Se As As Ge Ge Ge Ge As As Se Se S Pd Pd Pd Pd S Pd Pd Pd Pd S Pd Pd Pd Pd S Pd Pd Pd Pd S Pd Pd Pd Pd S Pd Pd Pd Pd S Pd Pd Pd Pd S Pd Pd Pd Pd S Pd Pd Pd Pd S Pd Pd Pd Pd", "substrate_atoms": 48, "positions_from_the_learned_potential_A": [[4.74, 1.58, 7.34], [2.9, 8.61, 7.34], [0.4, 5.96, 7.61], [2.15, 4.23, 7.61], [3.82, 10.19, 8.82], [1.52, 7.64, 9.01], [1.03, 2.56, 9.01], [3.82, 5.1, 9.22], [0.41, 9.31, 10.42], [2.15, 0.88, 10.41], [4.72, 3.49, 10.69], [2.92, 6.7, 10.69], [0.36, 6.69, 13.32], [2.18, 3.5, 13.32], [4.69, 0.87, 13.55], [2.95, 9.32, 13.55], [1.27, 5.09, 14.8], [3.6, 2.55, 14.98], [4.04, 7.64, 14.98], [1.27, 0.0, 15.15], [4.69, 4.22, 16.4], [2.95, 5.97, 16.4], [0.36, 8.6, 16.64], [2.18, 1.59, 16.64], [4.73, 1.59, 19.24], [2.91, 8.6, 19.24], [0.4, 5.97, 19.47], [2.15, 4.22, 19.47], [3.82, 0.0, 20.72], [1.5, 7.64, 20.9], [1.05, 2.55, 20.9], [3.82, 5.09, 21.07], [0.4, 9.32, 22.32], [2.15, 0.87, 22.32], [4.73, 3.5, 22.56], [2.91, 6.69, 22.56], [0.27, 6.53, 25.28], [2.34, 3.68, 25.42], [4.64, 0.89, 25.14], [2.92, 9.23, 25.19], [1.28, 5.18, 26.93], [3.74, 2.4, 26.83], [3.8, 7.55, 26.79], [1.28, 0.08, 26.67], [5.03, 3.78, 28.35], [2.6, 6.33, 28.75], [0.14, 8.85, 28.22], [2.46, 1.22, 28.61], [0.02, 9.04, 43.06], [1.18, 0.66, 42.25], [3.96, 7.23, 42.24], [3.72, 9.82, 41.37], [1.43, 8.26, 41.37], [2.58, 1.41, 40.34], [4.4, 7.72, 39.5], [0.76, 0.18, 39.51], [1.84, 7.85, 38.46], [3.33, 0.05, 38.46], [0.03, 9.05, 37.59], [1.22, 0.64, 36.7], [3.94, 7.26, 36.7], [3.77, 9.81, 35.64], [1.4, 8.29, 35.64], [2.57, 1.39, 34.78], [4.35, 7.7, 33.89], [0.78, 0.2, 33.88], [1.81, 7.81, 32.76], [3.32, 0.07, 32.82], [5.08, 9.04, 32.0], [1.26, 0.49, 31.05], [4.03, 7.24, 31.06], [3.8, 9.88, 30.03], [1.62, 8.09, 29.99], [0.02, 3.95, 43.06], [1.18, 5.75, 42.25], [3.96, 2.14, 42.24], [3.72, 4.73, 41.37], [1.43, 3.16, 41.37], [2.58, 6.5, 40.34], [4.4, 2.62, 39.5], [0.76, 5.28, 39.51], [1.84, 2.76, 38.46], [3.33, 5.14, 38.46], [0.03, 3.95, 37.59], [1.22, 5.74, 36.7], [3.94, 2.16, 36.7], [3.77, 4.71, 35.64], [1.4, 3.19, 35.64], [2.58, 6.5, 34.78], [4.37, 2.59, 33.92], [0.78, 5.31, 33.89], [1.85, 2.71, 32.76], [3.31, 5.15, 32.82], [0.04, 3.93, 32.09], [1.22, 5.58, 31.0], [4.05, 2.18, 31.08], [3.73, 4.74, 30.05], [1.53, 3.01, 29.96]], "relaxed_positions_A": [[4.74, 1.58, 7.34], [2.9, 8.61, 7.34], [0.4, 5.96, 7.61], [2.15, 4.23, 7.61], [3.82, 10.19, 8.82], [1.52, 7.64, 9.01], [1.03, 2.56, 9.01], [3.82, 5.1, 9.22], [0.41, 9.31, 10.42], [2.15, 0.88, 10.41], [4.72, 3.49, 10.69], [2.92, 6.7, 10.69], [0.36, 6.69, 13.32], [2.18, 3.5, 13.32], [4.69, 0.87, 13.55], [2.95, 9.32, 13.55], [1.27, 5.09, 14.8], [3.6, 2.55, 14.98], [4.04, 7.64, 14.98], [1.27, 0.0, 15.15], [4.69, 4.22, 16.4], [2.95, 5.97, 16.4], [0.36, 8.6, 16.64], [2.18, 1.59, 16.64], [4.73, 1.59, 19.24], [2.91, 8.6, 19.24], [0.4, 5.97, 19.47], [2.15, 4.22, 19.47], [3.82, 0.0, 20.72], [1.5, 7.64, 20.9], [1.05, 2.55, 20.9], [3.82, 5.09, 21.07], [0.4, 9.32, 22.32], [2.15, 0.87, 22.32], [4.73, 3.5, 22.56], [2.91, 6.69, 22.56], [0.26, 6.57, 25.24], [2.33, 3.71, 25.42], [4.55, 0.87, 25.15], [2.85, 9.25, 25.23], [1.31, 5.25, 26.92], [3.67, 2.39, 26.85], [3.76, 7.54, 26.77], [1.24, 0.18, 26.7], [5.01, 3.82, 28.25], [2.61, 6.36, 28.82], [0.14, 8.84, 28.17], [2.47, 1.25, 28.78], [0.06, 8.99, 43.07], [1.22, 0.61, 42.25], [4.0, 7.19, 42.25], [3.76, 9.77, 41.37], [1.47, 8.21, 41.38], [2.62, 1.36, 40.34], [4.44, 7.67, 39.5], [0.8, 0.14, 39.51], [1.88, 7.81, 38.47], [3.37, 0.0, 38.47], [0.07, 9.0, 37.59], [1.26, 0.6, 36.71], [3.98, 7.21, 36.7], [3.81, 9.76, 35.65], [1.44, 8.24, 35.64], [2.62, 1.35, 34.76], [4.41, 7.66, 33.89], [0.83, 0.15, 33.89], [1.88, 7.78, 32.8], [3.36, 0.02, 32.79], [5.16, 9.0, 32.0], [1.28, 0.54, 31.03], [4.01, 7.23, 31.02], [3.84, 9.82, 29.98], [1.55, 8.13, 30.02], [0.06, 3.9, 43.07], [1.22, 5.71, 42.25], [4.0, 2.09, 42.25], [3.76, 4.68, 41.37], [1.47, 3.12, 41.38], [2.62, 6.45, 40.34], [4.44, 2.57, 39.5], [0.8, 5.23, 39.51], [1.88, 2.71, 38.47], [3.37, 5.1, 38.47], [0.07, 3.9, 37.59], [1.26, 5.69, 36.71], [3.98, 2.12, 36.7], [3.81, 4.67, 35.65], [1.44, 3.14, 35.64], [2.63, 6.46, 34.77], [4.42, 2.55, 33.9], [0.83, 5.26, 33.9], [1.9, 2.68, 32.78], [3.36, 5.13, 32.81], [0.08, 3.88, 32.06], [1.25, 5.63, 31.01], [3.99, 2.14, 31.02], [3.76, 4.7, 30.04], [1.42, 3.09, 29.95]], "largest_force_eV_per_A": 0.066}, "run_times": ["structure search with the learned potential PET-MAD and D3 (98 atoms): 254 s on 16 vCPUs (AMD EPYC).", "r²SCAN+rVV10 potentials and edges of a bulk crystal in our DFT code (24 atoms): 32 s on 16 vCPUs (Intel Xeon).", "HSE06 band edges of a bulk crystal in our DFT code (24 atoms): 33 s on 60 vCPUs (Intel Xeon).", "r²SCAN+rVV10 relaxation of a slab in our DFT code, 7 runs (48 to 98 atoms): 63 to 771 s each on 16 vCPUs (Intel Xeon).", "r²SCAN+rVV10 single point of a slab in our DFT code, 7 runs (48 to 98 atoms): 71 to 629 s each on 16 vCPUs (Intel Xeon)."]}